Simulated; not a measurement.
{"property": "local vibrational modes of a defect", "host": "zinc-blende GaAs", "formula": "GaAs", "defect": "Si on a site of As paired with an interstitial H", "symbol": "Si_As–H_i", "charge": "0", "space_group_of_the_host": "F-43m", "series": ["Local modes of an interstitial H paired with another defect, in zinc-blende GaAs", "Local modes of Si_As–H_i in zinc-blende GaAs, by charge", "Local modes of Si_As–H_i(0) across hosts"], "method": "Every value is calculated by DFT, and not measured, in the plane-wave PAW program VASP 6.6.1, and is in the meta-GGA r²SCAN unless it's under another method's name. The cell has 64 sites, on the lattice of r²SCAN in our DFT code, with a shifted 2×2×2 k-mesh, a cutoff of 500 eV and the PAW files As_GW, Ga_d_GW, H_GW and Si. Each run began with a rough one in PBEsol. The form and spin that it starts from were the lowest at this charge in HSE06, in a search of many sites, shapes and spins in our DFT code, on an earlier build, in which this charge is stable for some Fermi levels. That leaves out states whose carrier spreads into the host's bands. Such a search misses a lower form in about 4% of cases. r²SCAN relaxed that start, and moved each light atom (H#1 and Si#2) by ±0.02 Å along three axes. The other force constants began as the perfect supercell's in r²SCAN, with guessed springs for new bonds. Those that a local mode needs were then calculated, by further moves along it, until at least 95% of it lay along calculated moves. That analysis is by our own code. To compare methods, r²SCAN, the screened hybrid HSE06 and the GGAs PBEsol and RPBE were each set to relax the defect in a cell of 64 sites with one k-point, and to move it there along the highest of those modes, up to three (only the highest of a degenerate set), allowing for a small change in their shape. All keep that one lattice. Each method's own would change its values. A stretch's anharmonic levels solve Schrödinger's equation on r²SCAN's curve along that mode alone. That leaves out its coupling to bends, rotation and the neighbours' own motion, which matters most for H between two atoms or in a strong hydrogen bond. There is no dispersion term, spin–orbit coupling, temperature or zero-point expansion of the lattice.", "lab_check": "For modes of H, r²SCAN passed a check against 43 measured lines, mostly stretches, in Si, Ge, III–V and II–VI compounds and oxides. Taking the anharmonic fundamental where one is given, it was 3.3% off on average and 12% at worst, and its changes between defects in one host were 15% off, with the right sign in all 61 that were over 3%. Ten of those stretches have only a harmonic value, which was 5% too high on average. With the same anharmonic shifts, HSE06 was about 4% off (mostly too high), PBEsol 6% (mostly too low) and RPBE 3%. For modes of heavier atoms, r²SCAN passed a check against 45 measured lines in semiconductors, with none in an oxide. It found no mode for one. Its harmonic values of the rest were 2.0% off on average and 9% at worst, and its changes between defects in one host were 8% off, with the right sign in 269 of the 270 that were over 3%. HSE06 was about 2% off, and PBEsol and RPBE 3 to 4% too low. Over both H and heavier atoms, 45 isotope shifts were 4.6% off. Most of the measured lines were read in abstracts, reviews and tables, and no mode in a gap of the host's bands was among them.", "known_error": "No larger cell was tried in this host. In silicon, a cell of this size with this k-mesh mostly gave wavenumbers up to 3% lower than one of 216 sites, and another structure for H beside Pt or Ag. Harder PAW files at 950 eV changed 115 defects' modes by 0.5% on average and 7% at most. Moving every atom changed three defects' by at most 0.2%. A mode near a band's edge can count as local in one cell and not in another, and one can be missed if it's weakly localised, above all in a gap, or if it lies mostly on a displaced neighbour. Under 1,000 cm⁻¹ HSE06's values, which come from its forces, are now and then rough. ", "definitions": "A local mode here lies outside the perfect crystal's phonon bands (over 1% above their top, or in a gap and 2.5% clear of them), and has at least 30% of its kinetic energy on the light atoms and their neighbours. The defect's other atoms may have modes of their own, which are given apart, and only where they were calculated and lie over 2% above the bands. The point group is that of the atoms within about 3 Å of the defect, to 0.05 Å. Modes that it makes degenerate are given as one, at their mean, since the cell's shape and its k-points can split them, and can lower the point group too. Wavenumbers are harmonic unless they're called anharmonic, and are for each element's commonest isotope. Whether a mode shows in infrared absorption or Raman scattering isn't calculated. A light atom's force constants and own wavenumbers are with every other atom held, along its three principal axes, and aren't lines of a spectrum. Its quartiles are those of the wavenumbers among which its kinetic energy along that axis is shared once all atoms move. Inside the host's bands these are rough, since they rest mostly on the perfect crystal's force constants, and are no sharp lines. A small v is a vacancy.", "structure_in_r²SCAN": {"shape": "One H lies between the sites, with 1 Si at 1.53 Å and 1 Ga at 1.70 Å. One Si lies 0.33 Å from a 4-fold site of As, with 1 H at 1.53 Å and 3 Ga at 2.37 Å. Those two atoms are 1.53 Å apart.", "point_group": "within 0.15 Å of C3v", "atoms_Å": {"H#1": "0.000 0.000 0.000", "Si#2": "0.867 0.910 0.870", "Ga#3": "-0.995 -0.949 -0.991", "Ga#4": "2.112 -0.674 2.115", "Ga#5": "2.107 2.151 -0.721", "Ga#6": "-0.725 2.151 2.110", "As#7": "-2.208 -2.163 0.705", "As#8": "-2.205 0.749 -2.202", "As#9": "0.701 -2.163 -2.205"}, "largest_force_left_eV/Å": 0.007}, "electrons_in_r²SCAN": {"net_spin_μB": 0, "least_gap_within_one_spin_at_the_k_point_eV": 1.59, "energies_of_other_net_spins_above_it_unrelaxed_with_64_sites_and_one_k_point_eV": {"2 μB": 1.62}}, "top_of_the_host's_phonon_bands_in_r²SCAN": "285 cm⁻¹, from the force constants of a perfect cell of 216 sites. Those lack the long-range field of the longest longitudinal optical waves, which may lie higher, or in a gap. Without that field a gap among the optical bands can also close, and a mode in it then isn't listed.", "local_modes": [{"r²SCAN_wavenumber_cm⁻¹": 2196, "degeneracy": 1, "lies": "670% above the host's phonon bands", "motion": "It mainly stretches Si#2–H#1.", "shares_of_its_kinetic_energy": {"H#1": 0.98}, "moves_for_a_longest_of_1": {"H#1": "-0.57 -0.58 -0.57"}, "changes_of_bonds_with_those_moves": {"H#1–Si#2": 1.02, "H#1–Ga#3": -1.0}, "direction_of_H#1's_move": "0° from a ⟨111⟩ direction", "isotopes_in_r²SCAN": [{"change": "D in place of H at H#1", "wavenumber_cm⁻¹": 1565, "shift_cm⁻¹": -631.3, "ratio_of_H's_to_D's": 1.403}], "anharmonic_in_r²SCAN": {"fundamental_cm⁻¹": "not given, as the stretch pulls on the neighbours too hard for one coordinate to describe it, which makes its harmonic value rough too", "change_in_Si#2–H#1_in_Å_and_energy_in_eV": ["-0.319 1.278", "-0.159 0.258", "0.000 0.000", "0.159 0.209", "0.319 0.868", "0.478 2.224"]}, "by_method_with_64_sites_and_one_k_point_cm⁻¹": {"r²SCAN": 2174, "HSE06": 2179, "PBEsol": 2016, "RPBE": 2046, "r²SCAN with harder PAW files at 950 eV": 2147}, "methods'_range_as_%_of_their_mean": 7.8}, {"r²SCAN_wavenumber_cm⁻¹": 411, "degeneracy": 1, "lies": "44% above the host's phonon bands", "motion": "Si#2 moves to and fro between Ga#5 and Ga#6, lengthening one distance as it shortens the other: an asymmetric stretch.", "shares_of_its_kinetic_energy": {"Si#2": 0.78, "Ga#6": 0.1, "Ga#5": 0.09, "H#1": 0.03}, "moves_for_a_longest_of_1": {"H#1": "-0.71 0.04 0.67", "Si#2": "0.72 -0.03 -0.69", "Ga#5": "-0.11 -0.09 0.17", "Ga#6": "-0.17 0.10 0.11"}, "changes_of_bonds_with_those_moves": {"Si#2–Ga#5": -1.04, "Si#2–Ga#6": 1.09}, "direction_of_Si#2's_move": "2° from a ⟨110⟩ direction", "isotopes_in_r²SCAN": [{"change": "D in place of H at H#1", "wavenumber_cm⁻¹": 409, "shift_cm⁻¹": -1.8, "ratio_of_H's_to_D's": 1.004}, {"change": "³⁰Si in place of ²⁸Si at Si#2", "wavenumber_cm⁻¹": 400, "shift_cm⁻¹": -10.7}], "by_method_with_64_sites_and_one_k_point_cm⁻¹": {"r²SCAN": 419, "HSE06": 419, "PBEsol": 410, "RPBE": 431, "r²SCAN with harder PAW files at 950 eV": 428}, "methods'_range_as_%_of_their_mean": 5.1}, {"r²SCAN_wavenumber_cm⁻¹": 410, "degeneracy": 1, "lies": "44% above the host's phonon bands", "motion": "It mainly stretches Ga#4–Si#2.", "shares_of_its_kinetic_energy": {"Si#2": 0.78, "Ga#4": 0.13, "Ga#5": 0.04, "Ga#6": 0.03, "H#1": 0.02}, "moves_for_a_longest_of_1": {"H#1": "0.37 -0.71 0.41", "Si#2": "-0.36 0.84 -0.41", "Ga#4": "0.12 -0.19 0.12", "Ga#5": "-0.06 -0.07 0.11", "Ga#6": "0.09 -0.06 -0.05"}, "changes_of_bonds_with_those_moves": {"Si#2–Ga#4": 1.22, "Si#2–Ga#5": -0.67, "Si#2–Ga#6": -0.58}, "direction_of_Si#2's_move": "22° from a ⟨111⟩ direction", "isotopes_in_r²SCAN": [{"change": "D in place of H at H#1", "wavenumber_cm⁻¹": 408, "shift_cm⁻¹": -1.5, "ratio_of_H's_to_D's": 1.004}, {"change": "³⁰Si in place of ²⁸Si at Si#2", "wavenumber_cm⁻¹": 399, "shift_cm⁻¹": -10.7}], "by_method_with_64_sites_and_one_k_point_cm⁻¹": {"r²SCAN": 413, "HSE06": 415, "PBEsol": 445, "RPBE": 466, "r²SCAN with harder PAW files at 950 eV": 419}, "methods'_range_as_%_of_their_mean": 12.3}, {"r²SCAN_wavenumber_cm⁻¹": 337, "degeneracy": 1, "lies": "18% above the host's phonon bands", "shares_of_its_kinetic_energy": {"Si#2": 0.62, "H#1": 0.16, "Ga#3": 0.09, "Ga#4": 0.05}, "moves_for_a_longest_of_1": {"H#1": "0.60 -0.67 0.45", "Si#2": "0.23 0.18 0.23", "Ga#3": "-0.04 -0.07 -0.04", "Ga#4": "-0.05 0.02 -0.05"}, "changes_of_bonds_with_those_moves": {"H#1–Si#2": 0.17, "H#1–Ga#3": 0.33, "Si#2–Ga#4": -0.18, "Si#2–Ga#5": -0.1}, "direction_of_Si#2's_move": "6° from a ⟨111⟩ direction", "isotopes_in_r²SCAN": [{"change": "D in place of H at H#1", "wavenumber_cm⁻¹": 330, "shift_cm⁻¹": -7.1, "ratio_of_H's_to_D's": 1.022}, {"change": "³⁰Si in place of ²⁸Si at Si#2", "wavenumber_cm⁻¹": 330, "shift_cm⁻¹": -6.7}]}, {"r²SCAN_wavenumber_cm⁻¹": 313, "degeneracy": 1, "lies": "10% above the host's phonon bands", "motion": "H#1 moves across its bonds to Si#2 and Ga#3: a bend, or wag.", "shares_of_its_kinetic_energy": {"H#1": 0.59, "Ga#3": 0.11, "As#9": 0.07, "As#7": 0.07, "Ga#6": 0.05, "Ga#5": 0.04}, "moves_for_a_longest_of_1": {"H#1": "0.71 -0.03 -0.70", "Ga#3": "0.04 0.00 -0.03"}, "direction_of_H#1's_move": "2° from a ⟨110⟩ direction", "isotopes_in_r²SCAN": [{"change": "D in place of H at H#1", "no_value": "It then mixes with other modes, or no longer counts as local."}]}, {"r²SCAN_wavenumber_cm⁻¹": 305, "degeneracy": 1, "lies": "7% above the host's phonon bands", "motion": "It's shared by H#1 and Si#2.", "shares_of_its_kinetic_energy": {"H#1": 0.4, "Ga#3": 0.14, "Si#2": 0.13, "As#8": 0.1, "Ga#5": 0.04, "Ga#4": 0.03, "Ga#6": 0.03, "As#7": 0.03, "As#9": 0.02}, "moves_for_a_longest_of_1": {"H#1": "0.33 -0.84 0.42", "Si#2": "-0.05 -0.08 -0.05", "Ga#3": "0.04 -0.05 0.04", "As#8": "-0.04 0.02 -0.04"}, "direction_of_H#1's_move": "23° from a ⟨111⟩ direction", "isotopes_in_r²SCAN": [{"change": "D in place of H at H#1", "no_value": "It then mixes with other modes, or no longer counts as local."}, {"change": "³⁰Si in place of ²⁸Si at Si#2", "wavenumber_cm⁻¹": 304, "shift_cm⁻¹": -1.6}]}], "light_atoms_in_r²SCAN": [{"atom": "H#1", "neighbours_Å": {"Si#2": 1.528, "Ga#3": 1.695}, "angle_between_them_°": 178, "principal_axes": [{"axis": "-0.57 -0.58 -0.57", "force_constant_eV/Å²": 17.6, "own_wavenumber_cm⁻¹": 2181, "quartiles_cm⁻¹": [2200, 2200, 2200]}, {"axis": "-0.81 0.32 0.49", "force_constant_eV/Å²": 0.3, "own_wavenumber_cm⁻¹": 284, "quartiles_cm⁻¹": [240, 310, 310]}, {"axis": "0.10 -0.75 0.66", "force_constant_eV/Å²": 0.29, "own_wavenumber_cm⁻¹": 279, "quartiles_cm⁻¹": [230, 310, 310]}], "harmonic_zero_point_energy_saved_by_D_meV": 49}, {"atom": "Si#2", "neighbours_Å": {"H#1": 1.528, "Ga#4": 2.369, "Ga#5": 2.369, "Ga#6": 2.369}, "principal_axes": [{"axis": "-0.53 -0.66 -0.54", "force_constant_eV/Å²": 16.0, "own_wavenumber_cm⁻¹": 395, "quartiles_cm⁻¹": [310, 340, 340]}, {"axis": "-0.70 -0.03 0.72", "force_constant_eV/Å²": 14.0, "own_wavenumber_cm⁻¹": 369, "quartiles_cm⁻¹": [410, 410, 410]}, {"axis": "0.49 -0.75 0.44", "force_constant_eV/Å²": 14.0, "own_wavenumber_cm⁻¹": 368, "quartiles_cm⁻¹": [410, 410, 410]}]}], "bonds_by_method_with_64_sites_and_one_k_point_Å": {"H#1–Si#2": {"r²SCAN": 1.526, "HSE06": 1.525, "PBEsol": 1.551, "RPBE": 1.536, "r²SCAN with harder PAW files at 950 eV": 1.529}}, "host_crystal": {"primitive_cell_Å": ["2.8340 -2.8341 0.0000", "-2.8340 0.0000 -2.8340", "2.8340 2.8341 0.0000"], "supercell_matrices": {"64 sites": [[2, 4, 2], [2, 0, 2], [2, 0, -2]]}}, "run_times": ["r²SCAN relaxation, force constants and local modes, in VASP, in the small cell, on a 2×2×2 k-mesh (65 atoms): 4,514 s on 32 vCPUs (Intel Xeon).", "r²SCAN relaxation and displacements, in VASP, in the small cell (65 atoms): 1,412 s on 16 vCPUs (Intel Xeon).", "HSE06 relaxation and displacements, in VASP, in the small cell (65 atoms): 1,911 s on 32 vCPUs (AMD EPYC).", "PBEsol relaxation and displacements, in VASP, in the small cell (65 atoms): 643 s on 16 vCPUs (AMD EPYC).", "RPBE relaxation and displacements, in VASP, in the small cell (65 atoms): 504 s on 16 vCPUs (AMD EPYC).", "r²SCAN relaxation and displacements, in VASP, in the small cell, with harder PAW files at 950 eV, begun again by direct minimisation as density mixing had failed (65 atoms): 24,044 s on 16 vCPUs (AMD EPYC).", "r²SCAN single point at another spin, in VASP, in the small cell (65 atoms): 110 s on 32 vCPUs (AMD EPYC)."]}